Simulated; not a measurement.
{"formula": "NaY(SO4)2", "space_group": "P2_1/m", "property": "lattice thermal conductivity", "of": {"temperature_K": 300}, "method": {"name": "the phonons' Boltzmann equation with three-phonon, four-phonon and isotope scattering, and wave-like tunnelling between branches, on forces from r²SCAN", "program": "The DFT code, and phono3py 4.13, with our own scripts for the force constants, the four-phonon rates and the isotopes' scattering", "known_error": "In our test of r²SCAN near 300 K on 44 crystals that are bonded in three dimensions, it lay typically 13% above single crystals' measured values and 50% above polycrystals', and one in ten was off by a factor of 2. Our first tests had four-phonon rates from the quartic constants alone. With this record's method, on r²SCAN's or r²SCAN+rVV10's forces from the DFT code, 68 crystals' conductivities near 300 K lay a median of 12% above their measured values, and missed them by a factor of 1.3 on average. Most of those have no molecular ion."}, "notes": ["The crystal is taken as perfectly ordered, and any mixing of its elements on one kind of site, as in a solid solution, would usually lower the conductivity, and greatly if their masses differ widely.", "The conductivity is a mean over directions, for the perfect lattice as it is at 0 K, whether or not that survives to this temperature.", "The force constants were fitted to the forces in 70 randomly displaced supercells, with Born charges found by perturbation theory with r²SCAN.", "The strongest bonds set the cubic forces' share, which says little of a loosely held atom.", "The carriers' medians are weighted by the heat that each mode carries, and that of the free path needn't be the product of the other two. These medians follow whichever modes still carry the heat, so more scattering can raise them.", "The carriers' speed along a direction is only its part that way, and the figures that name no direction are of the mean.", "Branches are counted from the lowest at each wavevector.", "The phonons' mesh has 225 wavevectors, and a listed mode's share of the heat is that of all its equivalent wavevectors together. The modes nearest Γ also stand for the longer waves that the mesh misses, so their shares, and those of the lowest frequencies, depend on the mesh.", "Tunnelling between branches is in the conductivity, and is left out of the shares of the heat and of the medians.", "An element's sites are numbered in the order in which the structure lists them.", "Wavevectors q are in the reciprocal axes of the conventional cell.", "The remaining notes are on the crystal's structure and ground state.", "The gap in r²SCAN is typically 20 to 30% too narrow, by our tests."], "values": {"conductivity_W_per_m_K": 2.1, "conductivity_by_axis_W_per_m_K": {"a": 2.6, "b": 2.5, "c": 1.2}, "isotopically_pure_conductivity_W_per_m_K": 2.1, "conductivity_in_100_nm_grains_W_per_m_K": 1.8, "conductivity_by_axis_within_one_100_nm_grain_W_per_m_K": {"a": 2.2, "b": 2.2, "c": 0.96}, "frequency_below_which_heat_is_carried_in_100_nm_grains_cm-1": {"50%": 67, "90%": 237}, "percent_of_heat_by_the_lowest_three_branches_in_100_nm_grains": 56, "lattice_thermal_diffusivity_mm2_per_s": 0.97, "isochoric_heat_capacity_MJ_per_m3_K": 2.16, "heat_carriers": {"median_free_path_nm": 10, "median_speed_km_per_s": 2.5, "median_lifetime_ps": 3.7, "percent_of_heat_capacity_that_carries_half_the_heat": 1.3}, "heat_carriers_along_the_best_direction": {"median_speed_km_per_s": 2.0, "median_lifetime_ps": 4.0, "percent_of_heat_capacity_that_carries_half_the_heat": 0.79}, "heat_carriers_along_the_worst_direction": {"median_speed_km_per_s": 1.5, "median_lifetime_ps": 9.0, "percent_of_heat_capacity_that_carries_half_the_heat": 0.23}, "frequency_below_which_heat_is_carried_cm-1": {"50%": 64, "90%": 177}, "percent_of_heat_by_frequency_cm-1": {"0 to 50": 42, "50 to 100": 36, "100 to 150": 10, "150 to 200": 4, "200 to 250": 1, "250 to 300": 2, "300 to 350": 1, "over 350": 5}, "percent_of_heat_by_branch": {"1": 32, "2": 20, "3": 10, "4": 10, "5": 4, "6": 1, "7 to 72": 23}, "modes_that_carry_the_most_heat": [{"branch": 1, "at": "q = (1/9, 0, 0)", "equivalent_wavevectors": 2, "frequency_cm-1": 21, "speed_km_per_s": 2.8, "lifetime_ps": 41, "percent_of_heat": 3.7}, {"branch": 1, "at": "q = (0, 0, 1/5)", "equivalent_wavevectors": 2, "frequency_cm-1": 16, "speed_km_per_s": 2.6, "lifetime_ps": 54, "percent_of_heat": 3.7}, {"branch": 2, "at": "q = (0, 1/5, 0)", "equivalent_wavevectors": 2, "frequency_cm-1": 31, "speed_km_per_s": 3.3, "lifetime_ps": 20, "percent_of_heat": 3.4}, {"branch": 1, "at": "q = (0, 1/5, 1/5)", "equivalent_wavevectors": 4, "frequency_cm-1": 26, "speed_km_per_s": 2.9, "lifetime_ps": 17, "percent_of_heat": 3.3}, {"branch": 1, "at": "q = (1/9, 0, −1/5)", "equivalent_wavevectors": 2, "frequency_cm-1": 16, "speed_km_per_s": 1.7, "lifetime_ps": 68, "percent_of_heat": 2.0}, {"branch": 1, "at": "q = (0, 1/5, 0)", "equivalent_wavevectors": 2, "frequency_cm-1": 14, "speed_km_per_s": 1.6, "lifetime_ps": 53, "percent_of_heat": 1.9}, {"branch": 4, "at": "q = (0, 1/5, 1/5)", "equivalent_wavevectors": 4, "frequency_cm-1": 66, "speed_km_per_s": 4.7, "lifetime_ps": 3.4, "percent_of_heat": 1.8}, {"branch": 3, "at": "q = (1/9, 0, 0)", "equivalent_wavevectors": 2, "frequency_cm-1": 42, "speed_km_per_s": 5.1, "lifetime_ps": 5.2, "percent_of_heat": 1.6}], "heat_capacity_weighted_anharmonic_linewidth_percent_of_frequency": 2.9, "cubic_forces_at_classical_thermal_displacements_percent_of_harmonic": 13, "four_phonon_percent_of_heat_carrying_phonons_scattering": 11, "tunnelling_percent_of_conductivity": 15}, "structure": {"cell": {"a": 4.671, "b": 6.898, "c": 9.527, "beta": 97.32}, "sites": [["Na", "2e", 0.1348, 0.25, 0.3457], ["Y", "2e", 0.1516, 0.25, 0.8188], ["S", "2e", 0.6398, 0.25, 0.0719], ["S", "2e", 0.6658, 0.25, 0.5867], ["O", "2e", 0.322, 0.25, 0.0651], ["O", "2e", 0.3616, 0.25, 0.6171], ["O", "2e", 0.6707, 0.25, 0.435], ["O", "2e", 0.7, 0.25, 0.9209], ["O", "4f", 0.1801, 0.5802, 0.3418], ["O", "4f", 0.2334, 0.5773, 0.8544]], "relaxed_in": "r²SCAN", "starting_structure": "a guess, made by putting other elements into another crystal's structure, and relaxing or resizing it with learned potentials"}, "ground_state": {"method": "r²SCAN", "program": "dft", "energy_above_hull_meV_per_atom": 0, "magnetic_order": "none"}, "notes_on_the_results": {"notes": ["The isotopes' scattering is by Tamura's formula, with each atom's density of modes from our own sum over 13,888 wavevectors, in place of phono3py's widths.", "The four-phonon rates are our own sum of the golden rule. Beside the quartic constants, their amplitude has the cubic ones in second order, which cancel much of the quartic term where stiff bonds swing.", "Resonances, which the three-phonon rates already count, are subtracted from the four-phonon ones, and a rate that then falls below zero is set to zero.", "The conductivity would be 11% higher without four-phonon scattering, and unchanged in the relaxation-time approximation.", "Our own correction for the longest sound waves, which phono3py's mesh samples poorly, gives 13% of the conductivity.", "The grains' walls are taken to scatter every phonon. The conductivity in grains includes 0.32 W/(m K) of tunnelling, which was calculated again with the walls' scattering added to the modes' widths. The values by axis within one grain include tunnelling.", "Tunnelling isn't calculated again for the mean values without four-phonon scattering and with one isotope of each element, but is held at 0.32 W/(m K).", "By the fitted force constants, the lowest optical mode at Γ is 56 cm⁻¹, with 41% of its kinetic energy on O (15% on O5), 27% on Y, 21% on S (13% on S2) and 11% on Na; and the lowest mode of the waves that double the cell, at q = (0, 0, 1/2), is 33 cm⁻¹, moving the atoms mostly along b, with 40% of its kinetic energy on Y, 38% on O (15% on O6) and 18% on S (15% on S1). Under 40 cm⁻¹ the fit can be off by tens of cm⁻¹, and can hide a weak instability. A mode can be low because its atoms are heavy, so these shares needn't show which atom is held most loosely.", "A separate calculation of its harmonic spectrum, by frozen waves, found no imaginary mode at its own wavevectors."]}, "run_times": {"this_property": ["Drawing of randomly displaced supercells: 3 s on 4 vCPUs (AMD EPYC).", "r²SCAN single point, 70 runs: from 5 s (120 atoms, 2 k-points) to 52 s (120 atoms, 4 k-points) on 16 vCPUs, summing to 19 min.", "r²SCAN single point, 4 runs (72 atoms, 3 k-points): 14 to 20 s each on 4 vCPUs (Intel Xeon), summing to 64 s.", "r²SCAN DFPT permittivity and Born charges with their ground state (24 atoms, 30 k-points, further k-points of its own for the field's response): 11 s on 16 vCPUs (AMD EPYC).", "phono3py and our own script, phonon Boltzmann transport with three-phonon scattering and randomly sampled four-phonon processes, after a fit of force constants to given forces (24 atoms, 225 three-phonon q-points): 11 min on 16 vCPUs (AMD EPYC).", "Together these used 8.1 vCPU-hours."]}}